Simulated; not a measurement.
{"material": "P6₃/mmc Tm(10-10) on P6₃/mmc InGaO₃(0001)", "family": "metals on semiconductors and insulators", "design": {"substrate": "InGaO3", "film": "Tm", "fit": 1}, "method": "Our DFT code. r²SCAN+rVV10 with PAW at 480 eV and a dipole correction, on two stoichiometric slabs that meet at one interface, in vacuum. A metal's slab is about 12 Å thick, and another's about 18 to 22 Å, or less in the densest crystals. The learned potential PET-MAD, with D3, thins the strained film, relaxes each slab's far face, and searches the placings of a few stored endings. It moves a magnetic metal, and some other magnets, only as a whole, and those thin as a usual metal does. For up to three pairs of endings, DFT then relaxes up to 6 Å on each side of the interface, with the rest of the film rigid, and the same atoms of each slab alone. The values are those of the pair with the highest work of separation less the cost of its two cuts, which is the potential's less what the bare slabs gain in DFT. Band edges are the unstrained bulk crystals' in HSE06, plus spin–orbit shifts from r²SCAN in VASP where an element is as heavy as Cu (in a magnet, only with Se, Br, Te or I). They are lined up by the atoms' potentials in each slab's middle, and followed to the interface along any field there. Where a metal's carriers enter r²SCAN's own bands, they are read just behind the relaxed atoms. The crystals were relaxed once beforehand in VASP's r²SCAN+rVV10, and PET-MAD ranked their faces.", "check_against_measurements": {"summary": "The barriers were compared with published measurements on 249 pairs, whatever face was measured and with a pair's two barriers related by its measured gap, and were 0.45 eV off for electrons and 0.53 for holes (root mean square), with the largest misses on wide gaps. Their differences between two substrates under one metal beat predicting none, though for electrons only narrowly without the gaps of over 5 eV, but those between two metals on one substrate didn't: they were 0.44 eV off against 0.38, though 70% of those measured at 0.2 eV or more had the right sign. The works were compared with those of 62 pairs, mostly from liquid drops on ceramics or glass and then raised by 28% (the median by which the solid metals' calculated surface energies exceed their liquids' measured surface tensions), and were 0.76 J/m² too high on average, most of all on nitrides, SiC and diamond, and their differences were worse than predicting none (1.04 against 0.54 J/m²). The dipole is unchecked. Where two metals' barriers were calculated to differ by 0.65 eV or more, the measured difference was typically a third of that, so a ranking of metals is the calculation's, and may not hold in real contacts. The 25 electron barriers that were calculated at 0.6 eV or less, with 1.5 eV or more for holes, were 0.5 eV too low on average. About a fifth of the library was added after this comparison: most of its magnets, ordered alloys and semimetals, every crystal of over 24 atoms, and those with Pr, Nd or a noble gas. Eleven electron barriers with those metals, seven of them Cr's, were then 0.77 eV off, or 0.43 without Cr on BN, which was 2.2 eV too low. Three more were stopped unfinished.", "properties": {"electron barrier": {"bar": "missed, with an error in a change of substrate of 0.63 eV, against a bar of 0.40 and 1.31 for predicting no change", "least_change_taken_as_resolved": "0.65 eV"}, "hole barrier": {"bar": "missed, with an error in a change of substrate of 0.80 eV, against a bar of 0.40 and 1.71 for predicting no change", "least_change_taken_as_resolved": "0.8 eV"}}, "failed": {"a barrier's change between two metals on one substrate": "an error of 0.44 eV, against a bar of 0.40 and 0.38 for predicting no change", "work of separation": "an error in a change of 1.04 J/m², against a bar of 0.45 and 0.54 for predicting no change"}}, "known_limit": "Against measurements of liquid metals on crystals with a gap, this method's works of separation did worse than predicting no change. They are those of ideal, clean faces, and can be many times the measured ones, above all on diamond, SiC and nitrides. Where our DFT code holds a lanthanide's 4f shell in the core, it uses pslibrary's PAW files with an added f projector. That projector was set by agreement with VASP, so a repeat in VASP isn't wholly independent.", "no_result": "In the learned potential PET-MAD the two crystals' atoms mix at once, so the search found no abrupt interface.", "run_times": ["r²SCAN+rVV10 potentials and edges of a bulk crystal in our DFT code (10 atoms): 6 s on 16 vCPUs (AMD EPYC).", "HSE06 band edges of a bulk crystal in our DFT code (10 atoms): 8 s on 16 vCPUs (AMD EPYC)."]}